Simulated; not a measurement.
{"series": "The ideal strength of Co2Si-type crystals in tension along [0 0 1]", "what_changes": "the crystal", "about": "These values are gathered from the members' own records, and the series may have further members that aren't given here. A pair of members is compared in the methods that have both. The methods disagree on it if two put it in opposite orders, each by more than any stated margin, and it's otherwise too close to tell if one is within that margin. Signs are counted likewise. A percentage is null where the mean size is within the margin. Agreement between methods doesn't show that they're right.", "quantities": [{"quantity": "the peak stress, in GPa", "methods_and_checks": ["The ideal strength is the first peak of the true stress against the engineering strain, along a path that keeps the cell's periodicity and the symmetry that the load leaves. It is an upper bound for a crystal with no defects, and real ones usually fail far below it. Each functional followed its own path in VASP 6.6.1 (a patched build). On the cases calculated so far, the main method missed its check against published measurements, most of them taken from abstracts or at second hand: the limit in tension should be at least the strength of the best whiskers, nanowires and sheets, and was 2.4 times that at the median of 31 axes. But it was over 10% below in 5, mostly fcc metals along [1 1 0], whose measurements are themselves doubtful. Over all, the order was right in 84% of the pairs whose measurements differ by over 30%."], "members": [{"member": "Co2Si-type Ni2Si", "r2SCAN": 16.2, "PBEsol": 14.4, "RPBE": 13.0}, {"member": "Co2Si-type Rh2Si", "r2SCAN": 11.2, "PBEsol": 13.4, "RPBE": 9.83}], "agreement": {"margin": 0.2, "all methods": {"on_each_member's_sign": {"agree": 2, "disagree": 0}, "on_each_pair's_order": {"agree": 1, "disagree": 0}}, "PBEsol against r2SCAN": {"on_each_member's_sign": {"agree": 2, "disagree": 0}, "on_each_pair's_order": {"agree": 1, "disagree": 0}, "mean_difference": 0.2, "mean_absolute_difference_as_percent_of_the_mean_size": 14.6, "mean_absolute_difference_in_changes_between_members_as_percent_of_their_mean_size": 80.0}, "RPBE against r2SCAN": {"on_each_member's_sign": {"agree": 2, "disagree": 0}, "on_each_pair's_order": {"agree": 1, "disagree": 0}, "mean_difference": -2.28, "mean_absolute_difference_as_percent_of_the_mean_size": 16.7, "mean_absolute_difference_in_changes_between_members_as_percent_of_their_mean_size": 36.6}}}, {"quantity": "the strain at the peak, in per cent", "methods_and_checks": ["The ideal strength is the first peak of the true stress against the engineering strain, along a path that keeps the cell's periodicity and the symmetry that the load leaves. It is an upper bound for a crystal with no defects, and real ones usually fail far below it. Each functional followed its own path in VASP 6.6.1 (a patched build). On the cases calculated so far, the main method missed its check against published measurements, most of them taken from abstracts or at second hand: the limit in tension should be at least the strength of the best whiskers, nanowires and sheets, and was 2.4 times that at the median of 31 axes. But it was over 10% below in 5, mostly fcc metals along [1 1 0], whose measurements are themselves doubtful. Over all, the order was right in 84% of the pairs whose measurements differ by over 30%."], "members": [{"member": "Co2Si-type Ni2Si", "r2SCAN": 18.8, "PBEsol": 14.4, "RPBE": 20.0}, {"member": "Co2Si-type Rh2Si", "r2SCAN": 20.0, "PBEsol": 20.0, "RPBE": 20.0}], "agreement": {"margin": 2.0, "all methods": {"on_each_member's_sign": {"agree": 2, "disagree": 0}, "on_each_pair's_order": {"agree": 0, "disagree": 0, "too_close_to_tell": 1}}, "PBEsol against r2SCAN": {"on_each_member's_sign": {"agree": 2, "disagree": 0}, "on_each_pair's_order": {"agree": 0, "disagree": 0, "too_close_to_tell": 1}, "mean_difference": -2.2, "mean_absolute_difference_as_percent_of_the_mean_size": 11.3, "mean_absolute_difference_in_changes_between_members_as_percent_of_their_mean_size": null}, "RPBE against r2SCAN": {"on_each_member's_sign": {"agree": 2, "disagree": 0}, "on_each_pair's_order": {"agree": 0, "disagree": 0, "too_close_to_tell": 1}, "mean_difference": 0.6, "mean_absolute_difference_as_percent_of_the_mean_size": 3.1, "mean_absolute_difference_in_changes_between_members_as_percent_of_their_mean_size": null}}}]}